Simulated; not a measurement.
{"material": "Fm-3m BaTe(100) on R-3m UO₂F₂(0001)", "family": "junctions of semiconductors and insulators", "design": {"substrate": "UO2F2", "film": "BaTe", "fit": 1}, "method": "One abrupt interface between two stoichiometric slabs in vacuum, at 0 K, with the film strained to the substrate. Indices are on the axes of each space group's standard setting. Each crystal was relaxed beforehand in r²SCAN+rVV10 in VASP. The learned potential PET-MAD ranked its faces and endings, and with D3 chose the arrangement, and but for magnetic metals and some other magnets set the film's thinning and inner displacements and each slab's far face, which DFT holds as they are. r²SCAN+rVV10 in our DFT code (PAW, 480 eV, dipole correction) relaxed up to 6 Å on each side of the interface, and the same atoms of each slab alone, for up to three pairs of endings. The values are those of the pair with the highest work of separation less the cost of its two cuts, which is the potential's less what the bare slabs gain in DFT. Band edges are those of the unstrained bulk crystals in HSE06, plus any spin–orbit shift from r²SCAN in VASP, lined up by the atoms' potentials in each slab's middle, and followed to the interface along any field there.", "check_against_measurements": {"summary": "The valence offsets were compared with published measurements on 103 pairs, whatever face was measured, and the conduction offsets on 40, many of them derived from measured gaps. They were 0.91 and 0.93 eV off (root mean square). Half of the valence offsets were within 0.38 eV, but 19 missed by over 1 eV, and the worst by 3.9 eV. Sorted afterwards, those with a face that is said to be made neutral by a partly filled plane, or with a warning of a field, did no better than predicting no change, and those with a gap of over 6 eV were about 1.2 eV off. The work and the dipole are unchecked. About a fifth of the library was added after this comparison: most of its magnets, ordered alloys and semimetals, every crystal of over 24 atoms, and those with Pr, Nd or a noble gas.", "properties": {"valence offset": {"bar": "missed, with a mean error in a change of 0.92 eV, against a bar of 0.35 and 1.76 for predicting no change", "least_change_taken_as_resolved": "0.95 eV"}, "conduction offset": {"bar": "missed, with a mean error in a change of 0.70 eV, against a bar of 0.35 and 1.42 for predicting no change", "least_change_taken_as_resolved": "0.95 eV"}}}, "known_limit": "Our DFT code often warns that a k-mesh, which is shifted off Γ, lacks the crystal's symmetry. For 107 bulk crystals with that warning, the HSE06 gaps were within 0.1 eV of VASP's. Its effect on the slabs is untested.", "warnings": ["Nothing tests how far the two crystals would react in time, or whether this interface could be grown. Other faces, endings or oxygen contents can give very different values."], "caution": "Some of these results are doubtful; see the notes after them.", "substrate": {"formula": "UO2F2", "space_group": "R-3m", "lattice_lengths_A": [4.2, 4.2, 14.822], "face": "(0001)", "cells_in_the_ending": 1, "outer_planes_before_relaxing": "O, UF₂ at 1.8 Å", "on_the_relaxed_bare_face": "each element's outermost atom lies at a depth of 0.0 Å for O, 1.7 Å for F and 1.7 Å for U", "hse06_gap_eV": 4.31, "r2scan_rvv10_gap_without_spin_orbit_coupling_eV": 2.63, "spin_orbit_coupling_included": true, "bare_ionisation_energy_eV": 9.97, "bare_electron_affinity_eV": 5.66}, "film": {"formula": "BaTe", "space_group": "Fm-3m", "lattice_lengths_A": [7.02, 7.02, 7.02], "face": "(100)", "cells_in_the_ending": 1, "outer_planes_before_relaxing": "BaTe, BaTe at 3.5 Å", "on_the_relaxed_bare_face": "each element's outermost atom lies at a depth of 0.0 Å for Te and 0.1 Å for Ba", "note": "The lattice lengths are the unstrained crystal's, and the bare levels the strained film's.", "hse06_gap_eV": 2.04, "r2scan_rvv10_gap_without_spin_orbit_coupling_eV": 1.92, "spin_orbit_coupling_included": true, "bare_ionisation_energy_eV": 4.61, "bare_electron_affinity_eV": 2.57}, "fit": "3 cells of BaTe(100) on 5 of UO₂F₂(0001), with [001] along [10-10], in 76.4 Å² and 136 atoms; the film is strained by +3.6% and −0.3% in the plane and −0.2% along its normal", "values": {"valence_offset_eV": 3.26, "conduction_offset_eV": 0.99, "work_of_separation_J_per_m2": 0.39, "shortest_distance_across_A": 2.78, "interface_dipole_eV": -2.1, "alignment": "staggered (type II), with the lower conduction edge in UO₂F₂ and the higher valence edge in BaTe"}, "standard_errors": {}, "definitions": {"valence_offset_eV": "The film's valence edge less the substrate's.", "conduction_offset_eV": "The film's conduction edge less the substrate's.", "work_of_separation_J_per_m2": "The energy to part the interface into two relaxed slabs, with the film still strained.", "shortest_distance_across_A": "The shortest distance between an atom of the substrate and one of the film.", "interface_dipole_eV": "How far joining raises the film's levels against the substrate's, from where a common vacuum level puts them."}, "search": ["the learned potential PET-MAD, with D3's dispersion, relaxed 32 placings, and has a work of separation of 0.57 J/m² for this one", "UO₂F₂ ends, before relaxing and in one cell of its face, in O, UF₂ at 1.8 Å", "BaTe ends, before relaxing and in one cell of its face, in BaTe, BaTe at 3.5 Å"], "other_endings": [], "bonding": "shortest distance across 2.78 Å (Ba–O, the film's atom first); contacts within 1.17 times their covalent radii and 0.7 Å of both atoms' shortest: Ba–O 6.5 per nm² at 2.78–3.11 Å", "structure": {"cell_A": [[0.0, 7.275, 0.0], [-10.501, -3.638, 0.0], [0.0, 0.0, 51.84]], "symbols": "O F U F O O F U F O O F U F O O F U F O O F U F O O F U F O O F U F O O F U F O O F U F O O F U F O O F U F O O F U F O O F U F O O F U F O O F U F O O F U F O O F U F O O F U F O O F U F O O F U F O Ba Te Ba Te Ba Te Ba Te Ba Te Ba Te Ba Te Ba Te Ba Te Ba Te Ba Te Ba Te Ba Te Ba Te Ba Te Ba Te Ba Te Ba Te", "substrate_atoms": 100, "positions_from_the_learned_potential_A": [[-4.19, -0.01, 6.69], [-8.4, 2.41, 8.44], [-4.2, -0.01, 8.45], [-6.3, 1.2, 8.48], [-8.39, -0.0, 10.2], [-8.4, 2.42, 11.69], [-6.3, 1.21, 13.42], [-8.4, 2.42, 13.45], [-4.2, 0.0, 13.48], [-8.4, 2.42, 15.22], [-6.3, 1.21, 16.63], [-4.2, 0.0, 18.36], [-6.3, 1.21, 18.39], [-8.4, 2.42, 18.42], [-6.3, 1.16, 20.15], [-6.31, 3.5, 21.59], [-8.4, 2.43, 23.52], [-8.39, 0.01, 23.4], [-6.31, 1.23, 23.37], [-8.13, -0.06, 25.18], [-10.49, 3.62, 6.69], [-4.2, 2.41, 8.44], [-10.5, 3.63, 8.45], [-2.1, 1.2, 8.48], [-4.19, -0.0, 10.2], [-4.2, 2.42, 11.69], [-2.1, 1.21, 13.42], [-4.2, 2.42, 13.45], [-0.0, 0.0, 13.48], [-4.2, 2.42, 15.22], [-2.1, 1.21, 16.63], [-0.0, 0.0, 18.36], [-2.1, 1.21, 18.39], [-4.2, 2.42, 18.42], [-2.07, 1.25, 20.14], [-2.03, 3.66, 21.72], [-4.21, 2.43, 23.49], [-4.22, 0.01, 23.39], [-2.12, 1.19, 23.6], [-4.46, -0.03, 25.16], [-2.09, 3.62, 6.69], [-6.3, -1.23, 8.44], [-2.1, 3.63, 8.45], [-4.2, 4.84, 8.48], [-6.29, 3.63, 10.2], [-6.3, -1.21, 11.69], [-4.2, 4.85, 13.42], [-6.3, -1.21, 13.45], [-2.1, 3.64, 13.48], [-6.3, -1.21, 15.22], [-4.2, 4.85, 16.63], [-2.1, 3.64, 18.36], [-4.2, 4.85, 18.39], [-6.3, -1.21, 18.42], [-4.2, 4.85, 20.15], [-4.04, 0.07, 21.64], [-6.31, -1.19, 23.12], [-6.3, 3.68, 23.34], [-4.2, 4.86, 23.36], [-6.3, 4.04, 25.1], [-6.29, 3.62, 6.69], [-10.5, -1.23, 8.44], [-6.3, 3.63, 8.45], [-8.4, -2.44, 8.48], [-10.49, 3.63, 10.2], [-0.0, 2.42, 11.69], [-8.4, -2.42, 13.42], [-0.0, 2.42, 13.45], [-6.3, 3.64, 13.48], [-10.5, -1.21, 15.22], [-8.4, -2.42, 16.63], [-6.3, 3.64, 18.36], [-8.4, -2.42, 18.39], [-0.0, 2.42, 18.42], [-8.4, -2.41, 20.15], [-8.57, 0.08, 21.66], [-0.01, 2.41, 23.56], [-0.01, 7.26, 23.48], [-8.41, -2.42, 23.36], [-10.45, 3.51, 25.27], [-8.39, -0.01, 6.69], [-2.1, 6.05, 8.44], [-8.4, -0.01, 8.45], [-10.5, 1.2, 8.48], [-2.09, 3.63, 10.2], [-2.1, 6.06, 11.69], [-0.0, 4.85, 13.42], [-2.1, 6.06, 13.45], [-8.4, 0.0, 13.48], [-2.1, 6.06, 15.22], [-0.0, 4.85, 16.63], [-8.4, 0.0, 18.36], [-0.0, 4.85, 18.39], [-2.1, 6.06, 18.42], [-0.02, 4.89, 20.14], [-0.06, 0.01, 21.72], [-2.11, 6.05, 23.54], [-2.1, 3.63, 23.47], [-10.49, 1.19, 23.63], [-2.19, 3.51, 25.26], [-6.33, 2.17, 45.06], [-6.33, -1.47, 45.15], [-6.33, -1.47, 41.68], [-6.33, 2.17, 41.66], [-6.34, 2.17, 38.17], [-6.34, -1.47, 38.17], [-6.34, -1.47, 34.67], [-6.34, 2.17, 34.67], [-6.33, 2.17, 31.13], [-6.34, -1.46, 31.2], [-6.33, -1.38, 27.22], [-6.34, 2.17, 27.78], [-2.83, 5.81, 45.06], [-2.83, 2.17, 45.15], [-2.83, 2.17, 41.68], [-2.83, 5.81, 41.66], [-2.83, 5.81, 38.17], [-2.83, 2.17, 38.17], [-2.83, 2.17, 34.67], [-2.83, 5.81, 34.67], [-2.85, 5.8, 31.14], [-2.83, 2.17, 31.21], [-2.85, 2.14, 27.54], [-2.82, 5.8, 27.8], [-9.83, -1.47, 45.06], [-9.83, 2.17, 45.15], [-9.83, 2.17, 41.68], [-9.83, -1.47, 41.66], [-9.84, -1.47, 38.17], [-9.84, 2.17, 38.17], [-9.84, 2.17, 34.67], [-9.84, -1.47, 34.67], [-9.82, -1.47, 31.13], [-9.84, 2.17, 31.21], [-9.82, 2.14, 27.55], [-9.85, -1.47, 27.8]], "relaxed_positions_A": [[-4.19, -0.01, 6.69], [-8.4, 2.41, 8.44], [-4.2, -0.01, 8.45], [-6.3, 1.2, 8.48], [-8.39, -0.0, 10.2], [-8.4, 2.42, 11.69], [-6.3, 1.21, 13.42], [-8.4, 2.42, 13.45], [-4.2, 0.0, 13.48], [-8.4, 2.42, 15.22], [-6.3, 1.21, 16.63], [-4.2, 0.0, 18.36], [-6.3, 1.21, 18.39], [-8.4, 2.42, 18.42], [-6.3, 1.15, 20.14], [-6.31, 3.48, 21.58], [-8.39, 2.43, 23.52], [-8.37, -0.01, 23.38], [-6.3, 1.23, 23.33], [-8.06, -0.12, 25.13], [-10.49, 3.62, 6.69], [-4.2, 2.41, 8.44], [-10.5, 3.63, 8.45], [-2.1, 1.2, 8.48], [-4.19, -0.0, 10.2], [-4.2, 2.42, 11.69], [-2.1, 1.21, 13.42], [-4.2, 2.42, 13.45], [0.0, 0.0, 13.48], [-4.2, 2.42, 15.22], [-2.1, 1.21, 16.63], [0.0, 0.0, 18.36], [-2.1, 1.21, 18.39], [-4.2, 2.42, 18.42], [-2.07, 1.25, 20.14], [-2.02, 3.63, 21.75], [-4.21, 2.43, 23.5], [-4.23, -0.01, 23.37], [-2.12, 1.17, 23.62], [-4.54, -0.1, 25.13], [-2.09, 3.62, 6.69], [-6.3, -1.23, 8.44], [-2.1, 3.63, 8.45], [-4.2, 4.84, 8.48], [-6.29, 3.63, 10.2], [-6.3, -1.21, 11.69], [-4.2, 4.85, 13.42], [-6.3, -1.21, 13.45], [-2.1, 3.64, 13.48], [-6.3, -1.21, 15.22], [-4.2, 4.85, 16.63], [-2.1, 3.64, 18.36], [-4.2, 4.85, 18.39], [-6.3, -1.21, 18.42], [-4.2, 4.85, 20.15], [-4.02, 0.07, 21.64], [-6.3, -1.2, 23.0], [-6.3, 3.69, 23.31], [-4.2, 4.85, 23.32], [-6.3, 4.11, 25.05], [-6.29, 3.62, 6.69], [-10.5, -1.23, 8.44], [-6.3, 3.63, 8.45], [-8.4, -2.44, 8.48], [-10.49, 3.63, 10.2], [0.0, 2.42, 11.69], [-8.4, -2.42, 13.42], [0.0, 2.42, 13.45], [-6.3, 3.64, 13.48], [-10.5, -1.21, 15.22], [-8.4, -2.42, 16.63], [-6.3, 3.64, 18.36], [-8.4, -2.42, 18.39], [0.0, 2.42, 18.42], [-8.4, -2.42, 20.15], [-8.59, 0.08, 21.64], [-0.0, 2.39, 23.56], [-0.01, 7.24, 23.5], [-8.41, -2.43, 23.32], [-10.42, 3.49, 25.28], [-8.39, -0.01, 6.69], [-2.1, 6.05, 8.44], [-8.4, -0.01, 8.45], [-10.5, 1.2, 8.48], [-2.09, 3.63, 10.2], [-2.1, 6.06, 11.69], [0.0, 4.85, 13.42], [-2.1, 6.06, 13.45], [-8.4, 0.0, 13.48], [-2.1, 6.06, 15.22], [0.0, 4.85, 16.63], [-8.4, 0.0, 18.36], [0.0, 4.85, 18.39], [-2.1, 6.06, 18.42], [-0.03, 4.88, 20.14], [-0.08, -0.02, 21.75], [-2.1, 6.03, 23.56], [-2.1, 3.6, 23.49], [-10.48, 1.17, 23.64], [-2.2, 3.48, 25.28], [-6.33, 2.19, 45.09], [-6.33, -1.45, 45.17], [-6.33, -1.45, 41.71], [-6.33, 2.19, 41.68], [-6.33, 2.19, 38.2], [-6.33, -1.45, 38.2], [-6.33, -1.45, 34.69], [-6.33, 2.19, 34.69], [-6.33, 2.19, 31.19], [-6.33, -1.44, 31.14], [-6.33, -1.39, 27.32], [-6.33, 2.17, 27.8], [-2.83, 5.83, 45.09], [-2.83, 2.19, 45.17], [-2.83, 2.19, 41.71], [-2.83, 5.83, 41.68], [-2.83, 5.83, 38.2], [-2.83, 2.19, 38.2], [-2.83, 2.19, 34.69], [-2.83, 5.83, 34.69], [-2.85, 5.82, 31.21], [-2.83, 2.19, 31.2], [-2.83, 2.19, 27.66], [-2.82, 5.84, 27.84], [-9.83, -1.45, 45.09], [-9.83, 2.19, 45.17], [-9.83, 2.19, 41.71], [-9.83, -1.45, 41.68], [-9.83, -1.45, 38.2], [-9.83, 2.19, 38.2], [-9.83, 2.19, 34.69], [-9.83, -1.45, 34.69], [-9.82, -1.45, 31.21], [-9.84, 2.19, 31.21], [-9.84, 2.19, 27.67], [-9.85, -1.43, 27.84]], "largest_force_eV_per_A": 0.024}, "notes_on_the_results": {"warnings": ["The joined cell has next to no gap in r²SCAN, so the offsets depend on how the states there are filled."]}, "run_times": ["structure search with the learned potential PET-MAD and D3 (136 atoms): 263 s on 16 vCPUs (AMD EPYC).", "r²SCAN+rVV10 potentials and edges of a bulk crystal in our DFT code (5 atoms): 5 s on 16 vCPUs (AMD EPYC).", "HSE06 band edges of a bulk crystal in our DFT code (5 atoms): 25 s on 16 vCPUs (AMD EPYC).", "r²SCAN+rVV10 potentials and edges of a bulk crystal in our DFT code (2 atoms): 9 s on 16 vCPUs (AMD EPYC).", "HSE06 band edges of a bulk crystal in our DFT code (2 atoms): 9 s on 16 vCPUs (AMD EPYC).", "r²SCAN+rVV10 relaxation of a slab in our DFT code, 2 runs (100 to 136 atoms): 224 to 3,221 s each on 16 vCPUs (AMD EPYC).", "r²SCAN+rVV10 single point of a slab in our DFT code, 2 runs (100 to 136 atoms): 180 to 2,395 s each on 16 vCPUs (AMD EPYC, Intel Xeon).", "r²SCAN+rVV10 relaxation of a slab in our DFT code (36 atoms): 23 s on 16 vCPUs (AMD EPYC).", "r²SCAN+rVV10 single point of a slab in our DFT code (36 atoms): 14 s on 16 vCPUs (AMD EPYC)."]}